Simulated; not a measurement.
{"material": "amorphous Si₈₉Ta₁₁ oxide", "family": "silicate, aluminate and oxynitride glasses", "design": {"Al": 0, "Mg": 0, "Sr": 0, "La": 0, "Y": 0, "Sc": 0, "Ta": 11, "Ti": 0, "nitrogen": 0}, "nominal_atomic_percent": {"Si": 29.13, "Ta": 3.6, "O": 67.27}, "method": "One small cell of this glass, which a learned potential quenched from the melt. r²SCAN in the DFT code relaxed the atoms without spin, in a cell whose volume the potential had set, and HSE06 was run on the result. A gap lies between a cell's highest filled and lowest empty levels at Γ, so tail and defect states count. The formation energy is from the elements' crystals and O₂ and N₂ molecules, with no correction. The quench is many orders of magnitude faster than any real melt's, and the glass has no hydrogen or pores, so a deposited film may be denser or lighter. This composition may crystallise or unmix when it is really melted.", "check_against_measurements": "None of these values has been checked against measurements.", "atoms_in_the_cell": {"O": 54, "Si": 22, "Ta": 4}, "shows_crystalline_order": false, "formation_energy_ev_per_atom": -2.924, "r2scan_gap_ev": 4.906, "hse06_gap_ev": 6.137, "relaxation": {"converged": true, "steps": 6, "energy_change_ev": -0.12, "largest_force_left_ev_per_angstrom": 0.06}, "structure_from_the_learned_potential": {"cubic_cell_side_angstrom": 10.726, "positions_angstrom": {"O": [[5.393, 3.861, 7.611], [4.516, 6.03, 9.764], [9.507, 0.78, 10.561], [5.849, 10.044, 7.754], [2.16, 0.325, 4.509], [7.752, 9.875, 0.952], [9.035, 7.857, 10.587], [7.185, 2.278, 3.521], [8.47, 0.03, 7.61], [7.951, 3.519, 7.171], [9.136, 6.457, 5.538], [3.55, 1.999, 0.993], [2.914, 4.606, 8.059], [9.091, 0.86, 4.966], [0.481, 4.963, 5.025], [1.119, 2.622, 3.875], [10.285, 2.494, 6.594], [2.534, 2.615, 6.032], [3.701, 9.206, 3.069], [9.783, 2.934, 9.113], [2.058, 9.325, 7.407], [10.689, 9.674, 6.043], [10.156, 4.989, 7.468], [0.518, 7.008, 1.001], [0.28, 0.703, 8.336], [5.333, 3.57, 2.388], [4.183, 9.852, 5.582], [2.827, 4.212, 2.286], [7.173, 5.133, 3.145], [9.398, 3.256, 3.927], [6.72, 10.527, 5.606], [4.762, 1.494, 6.651], [0.219, 4.69, 2.442], [7.629, 7.47, 2.061], [7.805, 8.321, 6.889], [6.93, 7.368, 4.594], [5.165, 6.905, 2.812], [9.144, 0.996, 2.391], [1.161, 1.938, 10.502], [6.876, 5.867, 6.769], [0.67, 7.132, 6.616], [2.181, 5.023, 10.578], [2.577, 6.833, 2.652], [10.297, 9.524, 1.452], [6.078, 3.934, 5.14], [3.387, 2.06, 9.083], [3.974, 7.979, 0.774], [6.436, 7.789, 10.479], [4.326, 8.599, 9.1], [2.779, 10.562, 10.261], [3.699, 2.155, 3.663], [0.651, 8.894, 9.895], [2.047, 8.505, 4.92], [2.251, 7.051, 9.001]], "Si": [[5.255, 0.009, 6.361], [7.288, 9.832, 7.001], [4.88, 7.57, 10.192], [6.734, 6.7, 3.141], [9.166, 10.682, 1.179], [2.386, 1.93, 4.562], [7.683, 8.266, 0.654], [7.686, 7.006, 5.96], [10.51, 5.882, 6.162], [3.841, 2.975, 2.265], [6.608, 4.274, 6.647], [1.16, 8.605, 6.246], [2.714, 1.44, 10.444], [3.87, 7.747, 2.369], [10.52, 8.294, 0.379], [9.525, 3.51, 7.61], [8.712, 1.799, 3.717], [2.976, 5.647, 9.294], [10.552, 1.581, 9.635], [3.046, 9.687, 4.473], [0.132, 3.892, 3.857], [6.452, 3.72, 3.558]], "Ta": [[9.979, 0.576, 6.652], [3.743, 2.933, 7.492], [1.641, 5.562, 1.591], [2.43, 8.972, 9.178]]}}, "structure_relaxed_by_dft": {"cubic_cell_side_angstrom": 10.726, "positions_angstrom": {"O": [[5.425, 3.87, 7.603], [4.478, 6.057, 9.804], [9.53, 0.746, 10.571], [5.879, 10.045, 7.75], [2.169, 0.337, 4.631], [7.742, 9.872, 0.953], [9.044, 7.884, 10.561], [7.17, 2.279, 3.505], [8.458, 0.051, 7.564], [7.981, 3.532, 7.123], [9.16, 6.435, 5.565], [3.564, 2.007, 0.965], [2.923, 4.64, 8.085], [9.089, 0.854, 4.957], [0.481, 4.918, 5.052], [1.109, 2.591, 3.872], [10.292, 2.469, 6.586], [2.568, 2.7, 6.007], [3.675, 9.225, 3.094], [9.762, 2.893, 9.1], [2.046, 9.299, 7.389], [10.643, 9.6, 6.049], [10.187, 4.958, 7.501], [0.514, 7.007, 1.017], [0.232, 0.672, 8.327], [5.313, 3.585, 2.402], [4.195, 9.786, 5.617], [2.811, 4.179, 2.269], [7.167, 5.136, 3.136], [9.381, 3.256, 3.938], [6.683, 10.528, 5.581], [4.709, 1.459, 6.679], [0.215, 4.682, 2.466], [7.663, 7.456, 2.029], [7.827, 8.334, 6.858], [6.987, 7.385, 4.568], [5.196, 6.959, 2.815], [9.132, 1.008, 2.384], [1.166, 1.947, 10.475], [6.874, 5.886, 6.752], [0.71, 7.08, 6.629], [2.152, 5.023, 10.594], [2.618, 6.813, 2.64], [10.256, 9.497, 1.495], [6.092, 3.931, 5.133], [3.397, 2.145, 9.074], [3.974, 8.029, 0.782], [6.432, 7.809, 10.468], [4.282, 8.584, 9.099], [2.812, 10.62, 10.16], [3.686, 2.099, 3.626], [0.689, 8.94, 9.977], [2.027, 8.496, 4.91], [2.196, 7.07, 9.041]], "Si": [[5.245, 0.0, 6.375], [7.283, 9.837, 6.954], [4.872, 7.589, 10.205], [6.762, 6.707, 3.123], [9.156, 10.669, 1.192], [2.399, 1.946, 4.575], [7.689, 8.268, 0.635], [7.707, 7.008, 5.947], [10.52, 5.837, 6.188], [3.838, 2.958, 2.255], [6.637, 4.29, 6.628], [1.14, 8.568, 6.243], [2.725, 1.478, 10.41], [3.883, 7.778, 2.378], [10.513, 8.294, 0.41], [9.541, 3.48, 7.602], [8.694, 1.802, 3.712], [2.942, 5.675, 9.326], [10.551, 1.557, 9.634], [3.041, 9.688, 4.511], [0.128, 3.87, 3.868], [6.449, 3.728, 3.547]], "Ta": [[9.981, 0.551, 6.629], [3.764, 2.989, 7.476], [1.641, 5.561, 1.612], [2.413, 8.989, 9.175]]}}, "run_times": ["a learned potential's quench at 7 K/ps in LAMMPS, 4 melts to a run, 4 runs (400 to 401 atoms): 3,723 to 3,883 s each on 4 vCPUs (AMD EPYC).", "a learned potential's quench of 6 small cells in LAMMPS (79 atoms): 171 s on 4 vCPUs (AMD EPYC).", "r²SCAN relaxation, 6 runs (79 to 83 atoms): 18 to 37 s each on 16 vCPUs (AMD EPYC, Intel Xeon).", "r²SCAN single point, 6 runs (79 to 83 atoms): 6 to 11 s each on 16 vCPUs (AMD EPYC, Intel Xeon).", "HSE06 single point, 6 runs (79 to 83 atoms): 13 to 21 s each on 16 vCPUs (AMD EPYC, Intel Xeon)."]}